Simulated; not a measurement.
{"material": "Pm-3m RuAl(110) on P4mm BaTiO₃(100)", "family": "metals on semiconductors and insulators", "design": {"substrate": "BaTiO3", "film": "RuAl", "fit": 1}, "method": "One abrupt interface between two stoichiometric slabs in vacuum, at 0 K, with the film strained to the substrate. Indices are on the axes of each space group's standard setting. Each crystal was relaxed beforehand in r²SCAN+rVV10 in VASP. The learned potential PET-MAD ranked its faces and endings, and with D3 chose the arrangement, and but for magnetic metals and some other magnets set the film's thinning and inner displacements and each slab's far face, which DFT holds as they are. r²SCAN+rVV10 in our DFT code (PAW, 480 eV, dipole correction) relaxed up to 6 Å on each side of the interface, and the same atoms of each slab alone, for up to three pairs of endings. The values are those of the pair with the highest work of separation less the cost of its two cuts, which is the potential's less what the bare slabs gain in DFT. Band edges are those of the unstrained bulk crystals in HSE06, plus any spin–orbit shift from r²SCAN in VASP, lined up by the atoms' potentials in each slab's middle, and followed to the interface along any field there.", "check_against_measurements": {"summary": "The barriers were compared with published measurements on 249 pairs, whatever face was measured and with a pair's two barriers related by its measured gap, and were 0.45 eV off for electrons and 0.53 for holes (root mean square), with the largest misses on wide gaps. Their differences between two substrates under one metal beat predicting none, though for electrons only narrowly without the gaps of over 5 eV, but those between two metals on one substrate didn't: they were 0.44 eV off against 0.38, though 70% of those measured at 0.2 eV or more had the right sign. The works were compared with those of 62 pairs, mostly from liquid drops on ceramics or glass and then raised by 28% (the median by which the solid metals' calculated surface energies exceed their liquids' measured surface tensions), and were 0.76 J/m² too high on average, most of all on nitrides, SiC and diamond, and their differences were worse than predicting none (1.04 against 0.54 J/m²). The dipole is unchecked. Where two metals' barriers were calculated to differ by 0.65 eV or more, the measured difference was typically a third of that, so a ranking of metals is the calculation's, and may not hold in real contacts. The 25 electron barriers that were calculated at 0.6 eV or less, with 1.5 eV or more for holes, were 0.5 eV too low on average. About a fifth of the library was added after this comparison: most of its magnets, ordered alloys and semimetals, every crystal of over 24 atoms, and those with Pr, Nd or a noble gas. Eleven electron barriers with those metals, seven of them Cr's, were then 0.77 eV off, or 0.43 without Cr on BN, which was 2.2 eV too low. Three more were stopped unfinished.", "properties": {"electron barrier": {"bar": "missed, with an error in a change of substrate of 0.63 eV, against a bar of 0.40 and 1.31 for predicting no change", "least_change_taken_as_resolved": "0.65 eV"}, "hole barrier": {"bar": "missed, with an error in a change of substrate of 0.80 eV, against a bar of 0.40 and 1.71 for predicting no change", "least_change_taken_as_resolved": "0.8 eV"}}, "failed": {"a barrier's change between two metals on one substrate": "an error of 0.44 eV, against a bar of 0.40 and 0.38 for predicting no change", "work of separation": "an error in a change of 1.04 J/m², against a bar of 0.45 and 0.54 for predicting no change"}}, "known_limit": "Against measurements of liquid metals on crystals with a gap, this method's works of separation did worse than predicting no change. They are those of ideal, clean faces, and can be many times the measured ones, above all on diamond, SiC and nitrides.", "warnings": ["Nothing tests how far the two crystals would react in time, or whether this interface could be grown. Other faces, endings or oxygen contents can give very different values."], "substrate": {"formula": "BaTiO3", "space_group": "P4mm", "lattice_lengths_A": [3.976, 3.976, 4.038], "face": "(100)", "cells_in_the_ending": 1, "outer_planes_before_relaxing": "TiO₂, BaO at 2.0 Å", "on_the_relaxed_bare_face": "each element's outermost atom lies at a depth of 0.0 Å for O, 0.1 Å for Ti and 1.9 Å for Ba", "hse06_gap_eV": 3.28, "r2scan_rvv10_gap_without_spin_orbit_coupling_eV": 2.21, "spin_orbit_coupling_included": true, "bare_ionisation_energy_eV": 7.45, "bare_electron_affinity_eV": 4.17}, "film": {"formula": "RuAl", "space_group": "Pm-3m", "lattice_lengths_A": [2.979, 2.979, 2.979], "face": "(110)", "cells_in_the_ending": 1, "outer_planes_before_relaxing": "RuAl, RuAl at 2.1 Å", "on_the_relaxed_bare_face": "each element's outermost atom lies at a depth of 0.0 Å for Ru and 0.0 Å for Al", "note": "The lattice lengths are the unstrained crystal's, and the bare levels the strained film's.", "bare_work_function_eV": 4.89}, "fit": "4 cells of RuAl(110) on 3 of BaTiO₃(100), with [1-10] along [001], in 48.2 Å² and 123 atoms; the film is strained by +0.1% and −4.1% in the plane and +1.5% along its normal", "values": {"electron_barrier_eV": 0.5, "hole_barrier_eV": 2.78, "work_of_separation_J_per_m2": 1.94, "shortest_distance_across_A": 1.92, "interface_dipole_eV": 0.23}, "standard_errors": {}, "definitions": {"electron_barrier_eV": "The substrate's conduction edge less the Fermi level.", "hole_barrier_eV": "The Fermi level less the substrate's valence edge.", "work_of_separation_J_per_m2": "The energy to part the interface into two relaxed slabs, with the film still strained.", "shortest_distance_across_A": "The shortest distance between an atom of the substrate and one of the film.", "interface_dipole_eV": "How far joining raises the film's levels against the substrate's, from where a common vacuum level puts them."}, "search": ["the learned potential PET-MAD, with D3's dispersion, relaxed 32 placings of 2 pairs of endings, and has a work of separation of 2.15 J/m² for this one", "BaTiO₃ ends, before relaxing and in one cell of its face, in TiO₂, BaO at 2.0 Å", "RuAl ends, before relaxing and in one cell of its face, in RuAl, RuAl at 2.1 Å"], "other_endings": ["in the same DFT with BaTiO₃ ending in BaO, TiO₂ at 2.0 Å, which ranks 1.07 J/m² behind: electron barrier 0.54 eV, hole barrier 2.74 eV, dipole +3.81 eV and work of separation 0.86 J/m², with a bare ionisation energy of 3.83 eV for BaTiO₃ and Ru–O nearest across (its joined cell's furthest atom, of O, moved 0.76 Å; less sure, for the start of a reaction or of mixing)"], "bonding": "shortest distance across 1.92 Å (Al–O, the film's atom first); contacts within 1.17 times their covalent radii and 0.7 Å of both atoms' shortest: Al–O 6.2 per nm² at 1.92–1.98 Å, Ru–O 6.2 per nm² at 2.13–2.24 Å, Ru–Ti 8.3 per nm² at 2.39–2.80 Å", "structure": {"cell_A": [[0.0, 4.038, 0.0], [-11.928, 0.0, 0.0], [0.0, 0.0, 44.8]], "symbols": "Ba O Ti O O Ba O Ti O O Ba O Ti O O Ba O Ti O O Ba O Ti O O Ba O Ti O O Ba O Ti O O Ba O Ti O O Ba O Ti O O Ba O Ti O O Ba O Ti O O Ba O Ti O O Ba O Ti O O Ba O Ti O O Ba O Ti O O Ru Al Ru Al Ru Al Ru Al Ru Al Ru Al Ru Al Ru Al Ru Al Ru Al Ru Al Ru Al Ru Al Ru Al Ru Al Ru Al Ru Al Ru Al Ru Al Ru Al Ru Al Ru Al Ru Al Ru Al", "substrate_atoms": 75, "positions_from_the_learned_potential_A": [[-7.94, 0.02, 7.14], [-5.97, 1.97, 7.1], [-5.95, 2.07, 8.99], [-5.97, 3.97, 9.0], [-7.96, 1.98, 9.01], [-7.95, 0.01, 11.05], [-5.97, 1.97, 11.04], [-5.96, 2.09, 13.01], [-5.96, 3.95, 13.01], [-7.95, 1.97, 13.01], [-7.95, 0.01, 15.0], [-5.96, 1.97, 15.0], [-5.96, 2.09, 16.98], [-5.96, 3.95, 16.98], [-7.95, 1.97, 16.98], [-7.95, 0.01, 18.97], [-5.96, 1.97, 18.97], [-6.01, 2.08, 20.91], [-5.93, 3.95, 20.94], [-7.91, 1.98, 20.95], [-7.95, 4.03, 22.88], [-5.93, 1.98, 22.9], [-6.03, 2.01, 24.86], [-6.05, 4.01, 24.91], [-7.92, 2.0, 24.85], [-3.97, 0.02, 7.14], [-2.0, 1.97, 7.1], [-1.97, 2.07, 8.99], [-1.99, 3.97, 9.0], [-3.98, 1.98, 9.01], [-3.97, 0.01, 11.05], [-1.99, 1.97, 11.04], [-1.99, 2.09, 13.01], [-1.99, 3.95, 13.01], [-3.98, 1.97, 13.01], [-3.98, 0.01, 15.0], [-1.99, 1.97, 15.0], [-1.99, 2.09, 16.98], [-1.99, 3.95, 16.98], [-3.98, 1.97, 16.98], [-3.98, 0.01, 18.97], [-1.99, 1.97, 18.97], [-2.03, 2.09, 20.95], [-1.96, 3.94, 21.0], [-3.91, 1.97, 20.98], [-3.99, 4.03, 22.95], [-1.95, 1.99, 23.04], [-2.12, 2.0, 25.02], [-2.21, 4.02, 25.14], [-4.05, 2.0, 24.97], [-11.92, 0.02, 7.14], [-9.95, 1.97, 7.1], [-9.92, 2.07, 8.99], [-9.94, 3.97, 9.0], [-0.01, 1.98, 9.01], [-11.92, 0.01, 11.05], [-9.94, 1.97, 11.04], [-9.94, 2.09, 13.01], [-9.94, 3.95, 13.01], [0.0, 1.97, 13.01], [0.0, 0.01, 15.0], [-9.94, 1.97, 15.0], [-9.94, 2.09, 16.98], [-9.94, 3.95, 16.98], [0.0, 1.97, 16.98], [0.0, 0.01, 18.97], [-9.94, 1.97, 18.97], [-10.02, 2.09, 20.93], [-9.95, 3.94, 20.96], [-11.91, 1.96, 20.98], [-0.02, 4.03, 23.05], [-9.95, 1.98, 22.91], [-9.86, 1.98, 24.86], [-9.75, 4.02, 24.93], [-11.79, 2.0, 25.07], [-4.8, 4.02, 37.7], [-6.29, 2.0, 37.65], [-4.8, 2.0, 35.56], [-6.29, 4.02, 35.59], [-4.8, 4.02, 33.46], [-6.29, 2.0, 33.44], [-4.84, 2.0, 31.33], [-6.31, 4.02, 31.26], [-4.82, 4.02, 29.11], [-6.3, 2.0, 29.14], [-4.66, 1.99, 27.02], [-6.24, 4.01, 26.86], [-7.78, 4.02, 37.7], [-9.27, 2.0, 37.65], [-7.78, 2.0, 35.56], [-9.27, 4.02, 35.59], [-7.78, 4.02, 33.46], [-9.28, 2.0, 33.44], [-7.77, 2.0, 31.29], [-9.23, 4.02, 31.3], [-7.78, 4.02, 29.05], [-9.26, 2.0, 29.17], [-7.83, 2.0, 26.95], [-9.39, 4.01, 26.86], [-10.76, 4.02, 37.7], [-0.33, 2.0, 37.65], [-10.77, 2.0, 35.56], [-0.33, 4.02, 35.59], [-10.77, 4.02, 33.46], [-0.33, 2.0, 33.44], [-10.73, 2.0, 31.35], [-0.31, 4.02, 31.35], [-10.71, 4.02, 29.2], [-0.27, 2.0, 29.37], [-10.96, 2.0, 27.08], [-0.35, 4.01, 27.28], [-1.82, 4.02, 37.7], [-3.31, 2.0, 37.65], [-1.82, 2.0, 35.56], [-3.31, 4.02, 35.59], [-1.82, 4.02, 33.46], [-3.31, 2.0, 33.44], [-1.83, 2.0, 31.36], [-3.35, 4.02, 31.33], [-1.85, 4.02, 29.27], [-3.38, 2.0, 29.32], [-1.79, 1.99, 27.37], [-3.2, 4.01, 26.96]], "relaxed_positions_A": [[-7.94, 0.02, 7.14], [-5.97, 1.97, 7.1], [-5.95, 2.07, 8.99], [-5.97, 3.97, 9.0], [-7.96, 1.98, 9.01], [-7.95, 0.01, 11.05], [-5.97, 1.97, 11.04], [-5.96, 2.09, 13.01], [-5.96, 3.95, 13.01], [-7.95, 1.97, 13.01], [-7.95, 0.01, 15.0], [-5.96, 1.97, 15.0], [-5.96, 2.09, 16.98], [-5.96, 3.95, 16.98], [-7.95, 1.97, 16.98], [-7.95, 0.01, 18.97], [-5.96, 1.97, 18.97], [-5.99, 2.09, 20.94], [-5.94, 3.95, 20.95], [-7.93, 1.97, 20.95], [-7.95, 4.03, 22.89], [-5.94, 1.98, 22.91], [-6.01, 2.0, 24.86], [-6.07, 4.02, 24.94], [-7.94, 2.0, 24.85], [-3.97, 0.02, 7.14], [-2.0, 1.97, 7.1], [-1.97, 2.07, 8.99], [-1.99, 3.97, 9.0], [-3.98, 1.98, 9.01], [-3.97, 0.01, 11.05], [-1.99, 1.97, 11.04], [-1.99, 2.09, 13.01], [-1.99, 3.95, 13.01], [-3.98, 1.97, 13.01], [-3.98, 0.01, 15.0], [-1.99, 1.97, 15.0], [-1.99, 2.09, 16.98], [-1.99, 3.95, 16.98], [-3.98, 1.97, 16.98], [-3.98, 0.01, 18.97], [-1.99, 1.97, 18.97], [-2.02, 2.09, 20.99], [-1.97, 3.95, 20.99], [-3.94, 1.97, 20.97], [-3.97, 4.03, 22.98], [-1.95, 1.98, 23.0], [-2.02, 2.0, 25.1], [-2.24, 4.02, 25.11], [-4.06, 2.0, 24.99], [-11.92, 0.02, 7.14], [-9.95, 1.97, 7.1], [-9.92, 2.07, 8.99], [-9.94, 3.97, 9.0], [-0.01, 1.98, 9.01], [-11.92, 0.01, 11.05], [-9.94, 1.97, 11.04], [-9.94, 2.09, 13.01], [-9.94, 3.95, 13.01], [0.0, 1.97, 13.01], [0.0, 0.01, 15.0], [-9.94, 1.97, 15.0], [-9.94, 2.09, 16.98], [-9.94, 3.95, 16.98], [0.0, 1.97, 16.98], [0.0, 0.01, 18.97], [-9.94, 1.97, 18.97], [-10.0, 2.09, 20.94], [-9.95, 3.95, 20.96], [-11.91, 1.97, 20.97], [-0.03, 4.03, 23.02], [-9.95, 1.98, 22.92], [-9.86, 2.0, 24.85], [-9.77, 4.01, 24.95], [-11.85, 2.0, 25.03], [-4.82, 4.01, 37.75], [-6.32, 2.0, 37.69], [-4.83, 1.99, 35.6], [-6.32, 4.01, 35.63], [-4.83, 4.02, 33.5], [-6.32, 2.0, 33.49], [-4.87, 2.0, 31.38], [-6.34, 4.02, 31.28], [-4.84, 4.02, 29.13], [-6.33, 2.0, 29.18], [-4.68, 2.0, 27.07], [-6.24, 4.02, 26.85], [-7.81, 4.01, 37.75], [-9.3, 2.0, 37.69], [-7.81, 1.99, 35.6], [-9.3, 4.01, 35.63], [-7.81, 4.02, 33.5], [-9.3, 2.0, 33.49], [-7.8, 2.0, 31.33], [-9.26, 4.02, 31.33], [-7.81, 4.02, 29.07], [-9.29, 2.0, 29.19], [-7.85, 2.0, 26.97], [-9.44, 4.02, 26.86], [-10.79, 4.01, 37.75], [-0.35, 2.0, 37.69], [-10.79, 1.99, 35.6], [-0.35, 4.01, 35.63], [-10.79, 4.02, 33.5], [-0.35, 2.0, 33.49], [-10.75, 2.0, 31.41], [-0.33, 4.02, 31.38], [-10.74, 4.02, 29.24], [-0.27, 2.0, 29.43], [-10.99, 2.0, 27.1], [-0.38, 4.02, 27.31], [-1.84, 4.01, 37.75], [-3.33, 2.0, 37.69], [-1.84, 1.99, 35.6], [-3.34, 4.01, 35.63], [-1.84, 4.02, 33.5], [-3.34, 2.0, 33.49], [-1.86, 2.0, 31.4], [-3.39, 4.02, 31.37], [-1.88, 4.01, 29.29], [-3.43, 2.0, 29.38], [-1.83, 2.0, 27.48], [-3.18, 4.02, 26.85]], "largest_force_eV_per_A": 0.067}, "run_times": ["structure search with the learned potential PET-MAD and D3 (123 atoms): 205 s on 16 vCPUs (Intel Xeon).", "r²SCAN+rVV10 potentials and edges of a bulk crystal in our DFT code (5 atoms): 7 s on 16 vCPUs (Intel Xeon).", "HSE06 band edges of a bulk crystal in our DFT code (5 atoms): 14 s on 16 vCPUs (Intel Xeon).", "r²SCAN+rVV10 relaxation of a slab in our DFT code, 5 runs (48 to 123 atoms): 44 to 503 s each on 16 vCPUs (AMD EPYC).", "r²SCAN+rVV10 single point of a slab in our DFT code, 5 runs (48 to 123 atoms): 39 to 331 s each on 16 vCPUs (AMD EPYC, Intel Xeon)."]}